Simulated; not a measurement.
{"series": "Wet etching by H₂O₂ with F⁻, as an oxidant, with 3 further water molecules: SiH–SiH₃, with SiH₃ or OSiH₃ on the centre", "what_changes": "the number of OSiH₃ groups on the centre", "about": "These values are gathered from the members' own records, and the series may have further members that aren't given here. A pair of members is compared in the methods that have both. The methods disagree on it if two put it in opposite orders, each by more than any stated margin, and it's otherwise too close to tell if one is within that margin. Signs are counted likewise. A percentage is null where the mean size is within the margin. Agreement between methods doesn't show that they're right.", "quantities": [{"quantity": "the free-energy barrier at 25 °C, in kJ/mol, as the largest rise from the separate reactants, their complex or an intermediate", "methods_and_checks": ["Each cluster is a free molecule, whose name gives the bond that breaks after a dash, or as atoms 1 and 2 of its SMILES, and one step's rate isn't a film's etch rate. The functionals' values are def2-TZVPD single points by PySCF 2.15.1, in SMD water unless another continuum is named, on B3LYP-D4's structures, which a learned potential proposed, and with B3LYP-D4's vibrations. Any CCSD(T) is Psi4 1.11's DLPNO, with MP2's correction to the basis limit and ωB97M-V's solvation. The separate reactants are the cluster alone, and the etchant with its waters, each at 1 mol/L but for water, which is pure. Every method's barrier is along the path whose top is the lowest found by ωB97M-V, though it may start from a minimum beside that path, and every method's highest free energy is on that same path, which needn't be the lowest by the other methods. These calculations missed their check against measurements. ωB97M-V's barriers are 13 kJ/mol (17%) off on average for molecules in water, and order 49 of 53 clearly different pairs rightly, but its differences are about as far off as the measured ones are large. Against films' etch rates it's 27 kJ/mol (30%) off for Si, Ge and their compounds, and 44 (54%) too low for metals' oxides. It orders only 24 of 35 clear pairs of films rightly, and wrongly makes nitride faster than silica in dilute HF, and Ge slower than Si in H₂O₂.", "In our oxidations by peroxides, ωB97M-V is on average 14 kJ/mol (about 12% of the barrier) above CCSD(T) at 100 highest saddles whose O–O is over 1.7 Å, by up to 49, but on average level with it at 292 shorter ones. So a barrier with a long O–O is probably too high, and its choice between two mechanisms with unlike O–O lengths is unreliable.", "The products' complex is the lowest oxidised form that was found, which may lie further steps beyond the last saddle.", "The etchant's parts start together, and the cost of bringing them together from a dilute bath is left out."], "members": [{"member": "SiH(SiH₃)₂–SiH₃", "note": "Oxidation in several steps. Its zero leaves out the coming together of F⁻ and H₂O₂ from a dilute bath, whose free energy is −6 kJ/mol by ωB97M-V at 1 mol/L, from three waters round each.", "ωB97M-V": 124.2, "PBE0-D3(BJ)": 109.5, "r²SCAN-D4": 77.0, "LC-ωPBE-D3(BJ)": 154.6, "ωB97M-V in C-PCM": 115.3}, {"member": "SiH(OSiH₃)(SiH₃)–SiH₃", "note": "Oxidation in several steps. Its zero leaves out the coming together of F⁻ and H₂O₂ from a dilute bath, whose free energy is −6 kJ/mol by ωB97M-V at 1 mol/L, from three waters round each.", "ωB97M-V": 93.7, "PBE0-D3(BJ)": 85.2, "r²SCAN-D4": 56.4, "LC-ωPBE-D3(BJ)": 119.8, "ωB97M-V in C-PCM": 82.7}, {"member": "SiH(OSiH₃)₂–SiH₃", "note": "Oxidation in several steps. Its zero leaves out the coming together of F⁻ and H₂O₂ from a dilute bath, whose free energy is −6 kJ/mol by ωB97M-V at 1 mol/L, from three waters round each.", "ωB97M-V": 90.2, "PBE0-D3(BJ)": 79.3, "r²SCAN-D4": 52.2, "LC-ωPBE-D3(BJ)": 118.3, "ωB97M-V in C-PCM": 80.5}], "agreement": {"margin": 4.0, "all methods": {"on_each_member's_sign": {"agree": 3, "disagree": 0}, "on_each_pair's_order": {"agree": 2, "disagree": 0, "too_close_to_tell": 1}}, "PBE0-D3(BJ) against ωB97M-V": {"on_each_member's_sign": {"agree": 3, "disagree": 0}, "on_each_pair's_order": {"agree": 2, "disagree": 0, "too_close_to_tell": 1}, "mean_difference": -11.4, "mean_absolute_difference_as_percent_of_the_mean_size": 11.1, "mean_absolute_difference_in_changes_between_members_as_percent_of_their_mean_size": 18.2}, "r²SCAN-D4 against ωB97M-V": {"on_each_member's_sign": {"agree": 3, "disagree": 0}, "on_each_pair's_order": {"agree": 2, "disagree": 0, "too_close_to_tell": 1}, "mean_difference": -40.8, "mean_absolute_difference_as_percent_of_the_mean_size": 39.8, "mean_absolute_difference_in_changes_between_members_as_percent_of_their_mean_size": 29.1}, "LC-ωPBE-D3(BJ) against ωB97M-V": {"on_each_member's_sign": {"agree": 3, "disagree": 0}, "on_each_pair's_order": {"agree": 2, "disagree": 0, "too_close_to_tell": 1}, "mean_difference": 28.2, "mean_absolute_difference_as_percent_of_the_mean_size": 27.5, "mean_absolute_difference_in_changes_between_members_as_percent_of_their_mean_size": 12.6}, "ωB97M-V in C-PCM against ωB97M-V": {"on_each_member's_sign": {"agree": 3, "disagree": 0}, "on_each_pair's_order": {"agree": 2, "disagree": 0, "too_close_to_tell": 1}, "mean_difference": -9.87, "mean_absolute_difference_as_percent_of_the_mean_size": 9.6, "mean_absolute_difference_in_changes_between_members_as_percent_of_their_mean_size": 6.2}}}, {"quantity": "the path's highest free energy above the separate reactants at 25 °C, in kJ/mol", "methods_and_checks": ["Each cluster is a free molecule, whose name gives the bond that breaks after a dash, or as atoms 1 and 2 of its SMILES, and one step's rate isn't a film's etch rate. The functionals' values are def2-TZVPD single points by PySCF 2.15.1, in SMD water unless another continuum is named, on B3LYP-D4's structures, which a learned potential proposed, and with B3LYP-D4's vibrations. Any CCSD(T) is Psi4 1.11's DLPNO, with MP2's correction to the basis limit and ωB97M-V's solvation. The separate reactants are the cluster alone, and the etchant with its waters, each at 1 mol/L but for water, which is pure. Every method's barrier is along the path whose top is the lowest found by ωB97M-V, though it may start from a minimum beside that path, and every method's highest free energy is on that same path, which needn't be the lowest by the other methods. These calculations missed their check against measurements. ωB97M-V's barriers are 13 kJ/mol (17%) off on average for molecules in water, and order 49 of 53 clearly different pairs rightly, but its differences are about as far off as the measured ones are large. Against films' etch rates it's 27 kJ/mol (30%) off for Si, Ge and their compounds, and 44 (54%) too low for metals' oxides. It orders only 24 of 35 clear pairs of films rightly, and wrongly makes nitride faster than silica in dilute HF, and Ge slower than Si in H₂O₂.", "In our oxidations by peroxides, ωB97M-V is on average 14 kJ/mol (about 12% of the barrier) above CCSD(T) at 100 highest saddles whose O–O is over 1.7 Å, by up to 49, but on average level with it at 292 shorter ones. So a barrier with a long O–O is probably too high, and its choice between two mechanisms with unlike O–O lengths is unreliable.", "The products' complex is the lowest oxidised form that was found, which may lie further steps beyond the last saddle.", "The etchant's parts start together, and the cost of bringing them together from a dilute bath is left out."], "members": [{"member": "SiH(SiH₃)₂–SiH₃", "ωB97M-V": 124.2, "PBE0-D3(BJ)": 109.5, "r²SCAN-D4": 77.0, "LC-ωPBE-D3(BJ)": 154.6, "ωB97M-V in C-PCM": 115.3}, {"member": "SiH(OSiH₃)(SiH₃)–SiH₃", "ωB97M-V": 93.7, "PBE0-D3(BJ)": 85.2, "r²SCAN-D4": 56.4, "LC-ωPBE-D3(BJ)": 119.8, "ωB97M-V in C-PCM": 82.7}, {"member": "SiH(OSiH₃)₂–SiH₃", "ωB97M-V": 90.2, "PBE0-D3(BJ)": 79.3, "r²SCAN-D4": 52.2, "LC-ωPBE-D3(BJ)": 118.3, "ωB97M-V in C-PCM": 80.5}], "agreement": {"margin": 4.0, "all methods": {"on_each_member's_sign": {"agree": 3, "disagree": 0}, "on_each_pair's_order": {"agree": 2, "disagree": 0, "too_close_to_tell": 1}}, "PBE0-D3(BJ) against ωB97M-V": {"on_each_member's_sign": {"agree": 3, "disagree": 0}, "on_each_pair's_order": {"agree": 2, "disagree": 0, "too_close_to_tell": 1}, "mean_difference": -11.4, "mean_absolute_difference_as_percent_of_the_mean_size": 11.1, "mean_absolute_difference_in_changes_between_members_as_percent_of_their_mean_size": 18.2}, "r²SCAN-D4 against ωB97M-V": {"on_each_member's_sign": {"agree": 3, "disagree": 0}, "on_each_pair's_order": {"agree": 2, "disagree": 0, "too_close_to_tell": 1}, "mean_difference": -40.8, "mean_absolute_difference_as_percent_of_the_mean_size": 39.8, "mean_absolute_difference_in_changes_between_members_as_percent_of_their_mean_size": 29.1}, "LC-ωPBE-D3(BJ) against ωB97M-V": {"on_each_member's_sign": {"agree": 3, "disagree": 0}, "on_each_pair's_order": {"agree": 2, "disagree": 0, "too_close_to_tell": 1}, "mean_difference": 28.2, "mean_absolute_difference_as_percent_of_the_mean_size": 27.5, "mean_absolute_difference_in_changes_between_members_as_percent_of_their_mean_size": 12.6}, "ωB97M-V in C-PCM against ωB97M-V": {"on_each_member's_sign": {"agree": 3, "disagree": 0}, "on_each_pair's_order": {"agree": 2, "disagree": 0, "too_close_to_tell": 1}, "mean_difference": -9.87, "mean_absolute_difference_as_percent_of_the_mean_size": 9.6, "mean_absolute_difference_in_changes_between_members_as_percent_of_their_mean_size": 6.2}}}]}